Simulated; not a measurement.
{"film": "amorphous InGaZnO₄ of low density (5.53 g/cm³)", "defect": "an added O₂ molecule", "series": "O₂ molecules in amorphous InGaZnO₄ of low density (5.53 g/cm³), from site to site", "method": "Plane-wave PAW DFT in our DFT code, at the one k-point (¼, ¼, ¼) and at the film's own fixed lattice. r²SCAN found the structures, with the middle of a smooth cutoff at 330 eV in the searches and then at 540 eV. HSE06, DD-PBE0 and HISS are single points at those structures, at 510 eV. DD-PBE0 has 1/ε∞ = 0.292 of exact exchange, by the film's calculated ε∞, and HISS is a double range-separated hybrid. An even number of electrons was relaxed without spin, and then tested for a lower magnetic state in r²SCAN, but not in the hybrids. \"HSE06, relaxed\" is no single point, but has each structure converged again in HSE06. At each charge DFT relaxed starting structures about the site. Where a first round of those gave a form of the wanted sort, with an even number of electrons, a learned potential proposed more. The lowest form of that sort was taken, which needn't be the lowest in the cell. Where hops were searched, it then settled, step by step, into any lower minimum that it reaches with its charge kept, either over less than 0.2 eV or, if that minimum is no hop away, by a way no higher than its lowest hop. The film wasn't annealed about it. The two added O stay bonded: as a molecule at 0, a superoxide at −1 and a peroxide at −2. Unlike other even forms, the molecule was relaxed with spin, as a triplet, and has to keep at least 1.4 of its spin of 2 on its own atoms. Two separate added O may lie lower, and so may the charge −4, as two oxide ions. The first starts lay within about 3.5 Å of the chosen O, and were followed wherever they relaxed to. No dispersion correction was added, which would lower a molecule's energy in the film. Its turning and rattling are treated as harmonic vibrations, which is crude in a wide void. A hop moves the defect by over 1.5 Å, or changes which anions are bonded to each other. It keeps its charge all the way, and in r²SCAN has a barrier back of at least 0.15 eV. Ways on which the charge leaves for a band weren't aimed at, and don't count. A hop may only cross the void that it's in, and leaving that can take several times as much, so the lowest doesn't show how mobile it is. It starts beside its cell's widest void, so the barriers to leaving that are probably higher than those between narrower places. Only the triplet's moves to other voids were aimed at, and at most sites only to those in which the molecule has at least 1.6 of its spin. That shuts out narrow voids, and any where it shares its spin with the film's O. A way counts if it keeps 1.4 at every minimum, though it may have less at a saddle. Splitting, or bonding to the film's O as a singlet, may be easier. A hop's barrier is r²SCAN's highest saddle over the start, with no zero-point energy or correction for images. Where it has several, those within 0.1 eV of that one were tested too, and some lower ones, as where its prefactor is large. Its rate adds the waiting time over any of them that lengthens the wait by a quarter or more in some method. An untested one may still be the slowest. A rate is along that one way, and counts no time in any minimum but the start. A hop's end may fall further. A single hop may be undone, so these aren't the activation energies of diffusion. Climbing-image nudged elastic bands (NEBs) ran towards the likeliest neighbouring minima. A saddle was sought at each hump, and any that converged was relaxed down both sides, until saddles, or NEBs with no hump, joined the two ends, or a few rounds had run. The lowest hops found are given, with each sort of end in turn. Rates are from harmonic transition-state theory with quantum modes and no thermal expansion, times Skodje and Truhlar's tunnelling factor for a parabolic barrier. A prefactor is one saddle's rate divided by exp(−barrier/kT), so it includes the zero-point energy, which the barrier leaves out. Every method's rate has r²SCAN's prefactor, in which any other mode within 15 cm⁻¹ of zero counts as 15. The modes are the whole cell's, at the lower cutoff. Structures and charges are r²SCAN's. A way that was still unjoined after a few rounds of NEBs was dropped, unless those put it under every joined hop, in which case more were run. In, Ga and Zn count as bonded to O, F or N within 2.65, 2.35 and 2.5 Å, and to Cl within 0.35 more. Two anions are bonded within 2.1 Å, or 2.3 with Cl. A metal's count of O leaves out an added O₂. Its bond to O is broken or made if it passes that length by 0.15 Å on both sides.", "film's_making": "The film is modelled by 8 cubic, periodic and stoichiometric cells of 168 atoms, with no surface and no hydrogen of their own. A learned potential cooled each from a melt, at 10 K/ps from 1,900 to 700 K, in a swollen box that it then released, which left it less dense, with wider voids. r²SCAN relaxed the cells to zero pressure, though a cube keeps a shear stress of about 1 GPa, and aged them: it put a vacancy (neutral, and +2) or a proton at each O, or a hydride beside each metal atom, relaxed, undid that and relaxed again, and kept any form that was over 0.04 eV lower with no O–O or metal–metal bond. A wider search can still find lower ones. A sputtered or ALD film isn't made so, and its structure may differ.", "known_errors": "At 14 sites of seven such defects in two compositions, r²SCAN's search was repeated with about twice the starts and paths. Two, of F and Cl in an O's place, found lower starts and hadn't ended. Of the others' 14 lowest barriers, eight stayed within 0.05 eV, and six fell, by 3 to 23%, so a lower hop is often missed. Converged again in cells four times as large, in r²SCAN at the lower cutoff, 13 barriers moved by 0.06 eV (root mean square; 4% of their mean), and one of them by about 20%. Another, which moves 26 atoms, didn't converge there. At the same structures, 94 r²SCAN barriers, none of them O₂'s, differed in VASP by 0.05 eV (root mean square; 4% of their mean), and the oxide ion's by 9%. Against the RPA at the same structures, 131 barriers of F, Cl, N₂ and the oxide ion differed by 8% in r²SCAN, 4% in HSE06, 5% in DD-PBE0 and 14% in HISS (root mean squares, over their mean of 1.3 eV). These defects' prefactors weren't tested, and nor was the harmonic approximation.", "lab_check": "We know of no measured barrier or rate that is surely this defect's, so these values are unchecked.", "cell": {"atoms": "In24 Ga24 Zn24 O96", "side_Å": 13.11, "film's_density_g/cm³": 5.53}, "site": "cell 1, site 157, an O that was chosen beside its cell's widest void", "charges": [{"charge": "0", "start": {"it_is": "a triplet O₂ molecule", "bonds": ["O–O at 1.204 Å"], "its_anions": [{"atom": "O", "its_metals_(and_how_many_O_each_has)": "none", "Bader_charge_e": 0.0, "spin": 0.99}, {"atom": "O", "its_metals_(and_how_many_O_each_has)": "none", "Bader_charge_e": -0.03, "spin": 0.96}]}, "other_charges'_lowest_forms,_with_electrons_at_the_conduction_edge": {"−1": {"away_Å": 1.2, "over_this_start,_with_that_move_but_no_barrier_eV": {"r²SCAN": 0.19, "HSE06": 0.12, "DD-PBE0": -0.32, "HISS": -0.23, "HSE06, relaxed": 0.1}}, "−2": {"away_Å": 3.4, "over_this_start,_with_that_move_but_no_barrier_eV": {"r²SCAN": 0.08, "HSE06": -0.19, "DD-PBE0": -1.16, "HISS": -1.14, "HSE06, relaxed": -0.27}}}, "search": "24 relaxations at neighbouring places, 4 NEBs and 3 saddles, some of which may be the same", "hops": [{"hop": "O₂ moves to another place", "its_move_Å": 5.91, "saddles_on_the_way": 3, "film's_change": {"furthest_move": "O by 6.45 Å", "move_over_0.5_Å": "2 O"}, "saddle": {"its_unstable_mode_moves_most": "O", "bonds": ["O–O at 1.244 Å"], "its_anions": [{"atom": "O", "its_metals_(and_how_many_O_each_has)": "Zn at 2.46 Å (4 O)", "Bader_charge_e": -0.17, "spin": 0.78}, {"atom": "O", "its_metals_(and_how_many_O_each_has)": "Zn at 2.41 Å (4 O)", "Bader_charge_e": -0.07, "spin": 0.9}], "moving_O's_metals": "Zn at 2.41 Å (4 O)", "atoms_within_3.5_Å_of_the_moving_O_xyz": "O 0.00 0.00 0.00; O 0.64 1.00 0.36; O -1.93 1.11 0.57; Zn 1.97 -0.96 1.00; O 2.03 -0.87 -1.22; Ga 1.03 0.34 -2.29; Zn -0.97 0.80 2.35; O 0.70 -0.44 2.59; O -0.53 1.30 -2.34; In -1.12 2.67 -0.71; O 1.89 -2.82 0.72", "imaginary_wavenumber_cm⁻¹": 85}, "end": {"it_is": "a triplet O₂ molecule", "bonds": ["O–O at 1.217 Å"], "its_anions": [{"atom": "O", "its_metals_(and_how_many_O_each_has)": "none", "Bader_charge_e": -0.01, "spin": 0.94}, {"atom": "O", "its_metals_(and_how_many_O_each_has)": "Zn at 2.49 Å (4 O)", "Bader_charge_e": -0.15, "spin": 0.83}]}, "end_over_the_start_eV": {"r²SCAN": 0.82, "HSE06": 1.09, "DD-PBE0": 1.07, "HISS": 1.07, "HSE06, relaxed": 1.08}, "barrier_eV": {"r²SCAN": 1.48, "HSE06": 1.82, "DD-PBE0": 1.82, "HISS": 1.86, "HSE06, relaxed": 1.8}, "barrier's_range_across_methods": {"eV": 0.38, "percent_of_their_mean": 21}, "zero-point_change_eV": 0.03, "rates": {"100 °C": {"prefactor_THz": 0.011, "log10_of_the_rate_per_second": {"r²SCAN": -10.0, "HSE06": -14.6, "DD-PBE0": -14.5, "HISS": -15.1, "HSE06, relaxed": -14.3}, "range_in_decades": 5.1}, "250 °C": {"prefactor_THz": 0.01, "log10_of_the_rate_per_second": {"r²SCAN": -4.2, "HSE06": -7.6, "DD-PBE0": -7.5, "HISS": -7.9, "HSE06, relaxed": -7.3}, "range_in_decades": 3.6}, "400 °C": {"prefactor_THz": 0.01, "log10_of_the_rate_per_second": {"r²SCAN": -1.1, "HSE06": -3.6, "DD-PBE0": -3.6, "HISS": -3.9, "HSE06, relaxed": -3.5}, "range_in_decades": 2.8}}}], "notes": ["It also shifts to and from a neighbouring place, over less than 0.2 eV and with too low a barrier back to count as a hop.", "In r²SCAN, HSE06, DD-PBE0, HISS and relaxed HSE06, another charge's lowest form lies under the top of every hop that was found, so it may sooner change its charge in a film that has free electrons. Doing so in place may take more."]}], "note_on_the_runs": "A run of rough relaxations has up to four, with the time of all and the steps of the longest.", "run_times": ["rough r²SCAN relaxations of a search, in our DFT code, 6 runs (170 atoms): 1,083 to 4,398 s each on 8 vCPUs (AMD EPYC, Intel Xeon).", "rough r²SCAN bands, with their saddles and descents, in our DFT code, 4 runs (170 atoms): 353 to 3,225 s each on 8 vCPUs (AMD EPYC, Intel Xeon).", "r²SCAN saddle search and single point, in our DFT code (170 atoms): 1,675 s on 16 vCPUs (Intel Xeon).", "single points in HSE06, DD-PBE0, HISS, with the search for lower states, in our DFT code, 2 runs (170 atoms): 227 to 377 s each on one H100.", "HSE06 saddle search and single point, in our DFT code (170 atoms): 106 s on one H100.", "r²SCAN relaxation and single point, in our DFT code (170 atoms): 1,677 s on 16 vCPUs (Intel Xeon).", "HSE06 relaxation and single point, in our DFT code (170 atoms): 79 s on one H100.", "the whole cell's rough r²SCAN force constants, by finite differences, in our DFT code, 2 runs (170 atoms): 329 to 338 s each on one H100."]}